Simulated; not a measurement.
{"formula": "La7Ir5In6Ge3", "space_group": "P-6", "property": "plasma frequency and Fermi velocity", "method": {"name": "r²SCAN", "program": "The DFT code and BoltzTraP2 26.3.1", "known_error": "In our tests on 28 metals, its plasma frequencies missed the measured ones by 13% in the median and were mostly too high, most of all in the magnets Fe and FeSn, at 1.7 and 2.6 times the measured."}, "notes": ["BoltzTraP2 interpolated the bands from 336 irreducible k-points. The sums over the Fermi surface are at 300 K, without spin–orbit coupling. The plasma frequency is Drude's, unscreened. All electrons are taken to have one mean free path λ, which isn't calculated. Correlations that make electrons heavier are left out."], "structure": {"cell": {"a": 11.73, "c": 4.281}, "sites": [["La", "1a", 0, 0, 0], ["La", "3j", 0.0721, 0.3754, 0], ["La", "3j", 0.3782, 0.2915, 0], ["Ir", "1c", "1/3", "2/3", 0], ["Ir", "1e", "2/3", "1/3", 0], ["Ir", "3k", 0.2508, 0.0832, 0.5], ["In", "3k", 0.1674, 0.6463, 0.5], ["In", "3k", 0.5185, 0.1687, 0.5], ["Ge", "3k", 0.0786, 0.8431, 0.5]], "relaxed_in": "r²SCAN", "starting_structure": "a guess, made by putting other elements into another crystal's structure, and relaxing or resizing it with learned potentials"}, "values": {"plasma_frequency_eV": 1.51, "rms_fermi_velocity_1e5_m_per_s": 1.63, "resistivity_times_mean_free_path_1e-16_ohm_m2": 38.1, "lowest_plasma_frequency_eV": 1.28, "highest_plasma_frequency_eV": 1.89, "resistivity_times_mean_free_path_along_best_axis_1e-16_ohm_m2": 23.4, "resistivity_times_mean_free_path_along_worst_axis_1e-16_ohm_m2": 55.4}, "ground_state": {"method": "r²SCAN", "program": "dft", "energy_above_hull_meV_per_atom": 6, "magnetic_order": "none"}, "notes_on_the_results": {"notes": ["The plasma frequency is 1.28 eV in the ab plane and 1.89 along c, with a root mean square of 1.51. On their own k-mesh, these sums have 0.80 states per eV and atom at the Fermi level.", "The resistivity times λ is 55.4 × 10⁻¹⁶ Ω m² in the ab plane and 23.4 along c, with a harmonic mean of 38.1."]}, "run_times": {"this_property": ["r²SCAN single point with band energies, 7 runs (21 atoms, 144 k-points): from 25 s (bands at 24 k-points) to 4.7 min (bands at 320 k-points) on 16 vCPUs, summing to 15 min.", "BoltzTraP2, band interpolation and Boltzmann transport, 4 runs (21 atoms): from 3 s (12 bands, 24 irreducible k-points) to 5 s (13 bands, 336 irreducible k-points) on 4 vCPUs (AMD EPYC), summing to 15 s.", "Together these used 4.0 vCPU-hours."]}}